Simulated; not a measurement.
{"formula": "Y6CoCl10", "space_group": "P-1", "property": "orbital make-up of the electronic states", "method": {"name": "r²SCAN+rVV10, with Löwdin's projections of the states", "program": "our DFT code", "known_error": "In our tests on 61 crystals, our DFT code and VASP agreed within 0.05 eV on a centre and 1 point on a share nine times in ten, but another choice of orbitals often changes a share by 10 to 60% of itself, and typically moves a centre by 0.1 eV, or by 0.3 for an early metal's d and 0.7 for a metal's p."}, "notes": ["Our DFT code projects the states on free atoms' orbitals, made orthogonal by Löwdin's method, and our own script averages over energy, so counts and shares are approximate.", "A shell's centre is the mean energy of the middle 80% of its filled states, over all its element's atoms, and its marks are the means around their 10% and 90% points. Its count includes its share of the bonds, so a formally empty shell has one too.", "Energies are from the valence-band top, and states are counted down to −12 eV, or −17 for Y 4d and Cl 3p. A shell may have gaps between its marks, so its centre is a mean and needn't be a level. Weight in a distant band can pull a mark far out, and the centre too.", "The shares of the highest filled and the lowest empty state are means over any states that are degenerate with them. Those within 0.3 eV can differ, since a flatter band nearby can outweigh that state.", "The rest of the states lies in shells that aren't named, such as most elements' outer s, or in no orbital, as between the atoms. Most metals' empty p shells aren't projected on, so their neighbours' counts and shares take in part of that weight.", "The d shell of Y is wide enough to take in part of the neighbours' states, so its weight in the filled states can be too high.", "The remaining notes are on the crystal's structure and ground state.", "Without a U, the gap in r²SCAN+rVV10 of a compound with moments on an open d shell can be several times too narrow.", "r²SCAN+rVV10 can choose the wrong magnetic order, or give one to a crystal that really has none."], "structure": {"cell": {"a": 6.975, "b": 8.557, "c": 8.702, "alpha": 109.69, "beta": 97.19, "gamma": 106.88}, "sites": [["Y", "2i", 0.0251, 0.6991, 0.9034], ["Y", "2i", 0.1332, 0.0503, 0.7481], ["Y", "2i", 0.3766, 0.1495, 0.1934], ["Co", "1a", 0, 0, 0], ["Cl", "2i", 0.0912, 0.3735, 0.8285], ["Cl", "2i", 0.1986, 0.7336, 0.6417], ["Cl", "2i", 0.2575, 0.0854, 0.4615], ["Cl", "2i", 0.3663, 0.4727, 0.2814], ["Cl", "2i", 0.4463, 0.8212, 0.0809]], "relaxed_in": "r²SCAN+rVV10", "starting_structure": "a guess, made by putting other elements into another crystal's structure, and relaxing or resizing it with learned potentials"}, "values": {"filled_shells": {"Y 4d": {"electrons_per_atom": 1.8, "centre_eV": -3.04, "lower_mark_eV": -6.6, "upper_mark_eV": -0.2}, "Co 3d": {"electrons_per_atom": 7.8, "centre_eV": -1.9, "lower_mark_eV": -2.2, "upper_mark_eV": -1.6}, "Cl 3p": {"electrons_per_atom": 5.4, "centre_eV": -5.76, "lower_mark_eV": -6.8, "upper_mark_eV": -4.8}}, "shares_within_0.3_eV_of_the_valence_band_top_percent": {"Y 4d": 74, "Cl 3p": 6, "Co 3d": 1, "the rest": 19}, "shares_within_0.3_eV_of_the_conduction_band_bottom_percent": {"Y 4d": 75, "Cl 3p": 7, "Co 3d": 1, "the rest": 18}, "shares_of_the_highest_filled_state_percent": {"Y 4d": 71, "Cl 3p": 9, "the rest": 20}, "shares_of_the_lowest_empty_state_percent": {"Y 4d": 75, "Cl 3p": 6, "Co 3d": 1, "the rest": 18}}, "ground_state": {"method": "r²SCAN+rVV10", "program": "our DFT code", "energy_above_hull_meV_per_atom": 0, "magnetic_order": "antiferromagnetic"}, "run_times": {"this_property": ["Our DFT code, r²SCAN+rVV10 single point with density of states (34 atoms, 48 k-points, 6×6×6 k-mesh for the density of states, spin-polarised): 7.2 min on 16 vCPUs (Intel Xeon)."]}}